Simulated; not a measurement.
{"title": "Electromigration through the bulk of CuAl2: activation energies and diffusion coefficients", "crystal": {"formula": "CuAl2", "structure": "θ phase", "space group": "I4/mcm (140)", "r²SCAN conventional cell's edges in Å, and its angles": [6.002, 6.002, 4.799, 90.0, 90.0, 90.0]}, "method": "Plane-wave PAW DFT in our DFT code, in a periodic cell of 96 sites, at the perfect crystal's lattice at 0 K, with no spin–orbit coupling or zero-point energy. The learned potential PET-MAD proposed the starting structures, and gives none of the values. Structures and vibrations are r²SCAN's, without spin, with 0.25 eV of Gaussian smearing and k-points about 0.26 Å⁻¹ apart. Energies are single points on an interpolated mesh that is three times as fine, extrapolated from 0.15 eV of smearing to none, each with a search for lower electronic and magnetic states at 0.37 Å⁻¹. PBEsol and RPBE take those structures, scaled to their own volumes of the crystal. The smooth cutoff's middle is 450 eV in r²SCAN and 360 eV in the others. Each energy is corrected to zero pressure, by r²SCAN's stress and bulk modulus. Saddles are from climbing-image elastic bands, and each carrier counts only the lowest routes that were found.", "lab_check": "This method missed its lab check. The main method differed from the measured values of 12 energies of vacancies' formation and migration by 12% on average; 5 elements' activation energies of self-diffusion by 3% on average; 5 elements' diffusion coefficients at high temperatures by a factor of 6.9 on average (all too low); 7 tracers' activation energies in compounds by 27% on average (5 too high); and 4 tracers' diffusion coefficients in compounds by a factor of 110 on average (all too low). Those are in Al, Co, Cu, Mo, MoSi2, Ni2Si, Ni3Al, NiAl, TiAl and W, and we found no firm value for Ru, Rh or Ir. Only the compounds' tracers were outside our limits. Compounds were taken as exactly stoichiometric, though a slight excess of one element can move their energies by more than these misses.", "our_tests": "In r²SCAN, in five or six crystals of high symmetry, cells of over twice the size moved 24 single defects' formation energies by 2% on average (0.13 eV at most), and 10 vacancies' barriers by 2% (0.08 eV). One of those cells' 9 searches for an interstitial missed its lowest form, by 0.2 eV. Denser k-points moved such energies by under 1% on average, and prefactors by up to threefold. A second search, on another potential, repeated 20 of 20 defects' barriers, and VASP's single points differed on 13 by under 1% on average (0.04 eV at most). A search can still miss a lower form or route. ", "about": "A current moves atoms by biasing their diffusion, and this gives that diffusion through the bulk, from the listed carriers alone. Their walks' count of parallel paths can be threefold off. A narrow line's surfaces and boundaries are usually faster. An activation energy is the slope of an Arrhenius plot at 300 °C, and includes the carrier's formation. An element's D is its drift speed under a unit force on its atoms, times kT. It counts only net transport. Cycles that swap like atoms add nothing to it, so a tracer can diffuse many times faster, with a lower activation energy. The faster element's drift first changes the composition, while a void needs whole formula units to leave, whose D is that with the composition kept. The divacancy has one vacancy of each element, and an antisite's vacancy is on the sites that the antisite has joined. Defects are dilute and in equilibrium, which a real film may be far from at 400 °C or less. All methods take their entropies from r²SCAN's classical harmonic vibrations, with any under 1.0 THz raised to that, and with an even thermal expansion to first order. Electrons' and spins' entropies are left out. A compound's formation energies are effective ones: the slope of the Arrhenius plot of a defect's number at 300 °C, at a fixed composition, which is about zero for the defect that holds an excess. An excess of either element is held in solution, though a real crystal may shed it as another phase. The temperatures stand for a working chip, an accelerated test and the hottest step in making its wiring, at zero pressure. The current's force isn't calculated here.", "carriers that rest as other defects, in r²SCAN": {"Al interstitial": "Al on Cu's site and Cu interstitial"}, "by composition": {"stoichiometric": {"in the basal plane": {"each carrier's activation energy at its limiting saddle, eV": {"Al vacancy": {"r²SCAN": 1.79, "PBEsol": 1.9, "RPBE": 1.68}, "Cu vacancy": {"r²SCAN": 2.23, "PBEsol": 2.25, "RPBE": 1.95}, "Al antisite with a vacancy": {"r²SCAN": 3.0, "PBEsol": 2.98, "RPBE": 2.59}, "Cu antisite with a vacancy": {"r²SCAN": 2.5, "PBEsol": 2.65, "RPBE": 2.27}, "divacancy": {"r²SCAN": 2.77, "PBEsol": 2.88, "RPBE": 2.53}, "Al interstitial": {"r²SCAN": 2.4, "PBEsol": 2.37, "RPBE": 1.97}, "Cu interstitial": {"r²SCAN": 2.57, "PBEsol": 2.46, "RPBE": 2.1}}, "Al": {"set mainly, in r²SCAN at 300 °C, by the": "Al vacancy", "activation energy, eV": {"r²SCAN": 1.78, "PBEsol": 1.89, "RPBE": 1.71, "spread": "0.18 eV, or 10% of their mean size"}, "r²SCAN prefactor, cm²/s": 0.02, "r²SCAN activation volume, in atoms' volumes": 1.02, "log10 of D, in cm²/s": {"100 °C": {"r²SCAN": -25.6, "PBEsol": -27.1, "RPBE": -24.1, "spread": 3.0}, "300 °C": {"r²SCAN": -17.2, "PBEsol": -18.2, "RPBE": -16.1, "spread": 2.1}, "400 °C": {"r²SCAN": -14.9, "PBEsol": -15.7, "RPBE": -13.9, "spread": 1.8}}}, "Cu": {"set mainly, in r²SCAN at 300 °C, by the": "Cu vacancy", "activation energy, eV": {"r²SCAN": 2.23, "PBEsol": 2.26, "RPBE": 1.97, "spread": "0.30 eV, or 14% of their mean size"}, "r²SCAN prefactor, cm²/s": 0.9, "r²SCAN activation volume, in atoms' volumes": 0.72, "log10 of D, in cm²/s": {"100 °C": {"r²SCAN": -30.2, "PBEsol": -30.4, "RPBE": -26.3, "spread": 4.1}, "300 °C": {"r²SCAN": -19.7, "PBEsol": -19.8, "RPBE": -17.1, "spread": 2.7}, "400 °C": {"r²SCAN": -16.7, "PBEsol": -16.8, "RPBE": -14.5, "spread": 2.3}}}, "whole formula units": {"set mainly, in r²SCAN at 300 °C, by the": "Cu vacancy", "activation energy, eV": {"r²SCAN": 2.23, "PBEsol": 2.25, "RPBE": 1.92, "spread": "0.33 eV, or 16% of their mean size"}, "r²SCAN prefactor, cm²/s": 2.0, "r²SCAN activation volume, in atoms' volumes": 0.72, "log10 of D, in cm²/s": {"100 °C": {"r²SCAN": -29.7, "PBEsol": -30.0, "RPBE": -25.8, "spread": 4.2}, "300 °C": {"r²SCAN": -19.2, "PBEsol": -19.3, "RPBE": -16.7, "spread": 2.6}, "400 °C": {"r²SCAN": -16.3, "PBEsol": -16.4, "RPBE": -14.2, "spread": 2.2}}}}, "along c": {"each carrier's activation energy at its limiting saddle, eV": {"Al vacancy": {"r²SCAN": 1.79, "PBEsol": 1.9, "RPBE": 1.68}, "Cu vacancy": {"r²SCAN": 1.71, "PBEsol": 1.65, "RPBE": 1.46}, "Al antisite with a vacancy": {"r²SCAN": 2.4, "PBEsol": 2.34, "RPBE": 2.05}, "Cu antisite with a vacancy": {"r²SCAN": 2.5, "PBEsol": 2.57, "RPBE": 2.18}, "divacancy": {"r²SCAN": 2.63, "PBEsol": 2.63, "RPBE": 2.32}, "Al interstitial": {"r²SCAN": 2.72, "PBEsol": 2.62, "RPBE": 2.21}, "Cu interstitial": {"r²SCAN": 1.95, "PBEsol": 1.86, "RPBE": 1.59}}, "Al": {"set mainly, in r²SCAN at 300 °C, by the": "Al vacancy", "activation energy, eV": {"r²SCAN": 1.79, "PBEsol": 1.91, "RPBE": 1.7, "spread": "0.20 eV, or 11% of their mean size"}, "r²SCAN prefactor, cm²/s": 0.03, "r²SCAN activation volume, in atoms' volumes": 1.12, "log10 of D, in cm²/s": {"100 °C": {"r²SCAN": -25.7, "PBEsol": -27.3, "RPBE": -24.3, "spread": 3.0}, "300 °C": {"r²SCAN": -17.3, "PBEsol": -18.3, "RPBE": -16.3, "spread": 2.0}, "400 °C": {"r²SCAN": -15.0, "PBEsol": -15.8, "RPBE": -14.1, "spread": 1.7}}}, "Cu": {"set mainly, in r²SCAN at 300 °C, by the": "Cu vacancy", "activation energy, eV": {"r²SCAN": 1.72, "PBEsol": 1.67, "RPBE": 1.5, "spread": "0.22 eV, or 13% of their mean size"}, "r²SCAN prefactor, cm²/s": 0.5, "r²SCAN activation volume, in atoms' volumes": 0.43, "log10 of D, in cm²/s": {"100 °C": {"r²SCAN": -23.5, "PBEsol": -22.8, "RPBE": -20.1, "spread": 3.4}, "300 °C": {"r²SCAN": -15.4, "PBEsol": -14.9, "RPBE": -13.1, "spread": 2.3}, "400 °C": {"r²SCAN": -13.2, "PBEsol": -12.8, "RPBE": -11.2, "spread": 2.0}}}, "whole formula units": {"set mainly, in r²SCAN at 300 °C, by the": "Al vacancy", "activation energy, eV": {"r²SCAN": 1.79, "PBEsol": 1.91, "RPBE": 1.7, "spread": "0.20 eV, or 11% of their mean size"}, "r²SCAN prefactor, cm²/s": 0.04, "r²SCAN activation volume, in atoms' volumes": 1.12, "log10 of D, in cm²/s": {"100 °C": {"r²SCAN": -25.6, "PBEsol": -27.1, "RPBE": -24.1, "spread": 3.0}, "300 °C": {"r²SCAN": -17.1, "PBEsol": -18.1, "RPBE": -16.2, "spread": 1.9}, "400 °C": {"r²SCAN": -14.8, "PBEsol": -15.6, "RPBE": -13.9, "spread": 1.7}}}}}, "0.2 at.% more Al": {"in the basal plane": {"each carrier's activation energy at its limiting saddle, eV": {"Al vacancy": {"r²SCAN": 2.02, "PBEsol": 2.13, "RPBE": 1.87}, "Cu vacancy": {"r²SCAN": 1.78, "PBEsol": 1.8, "RPBE": 1.56}, "Al antisite with a vacancy": {"r²SCAN": 1.87, "PBEsol": 1.84, "RPBE": 1.63}, "Cu antisite with a vacancy": {"r²SCAN": 3.41, "PBEsol": 3.56, "RPBE": 3.04}, "divacancy": {"r²SCAN": 2.55, "PBEsol": 2.65, "RPBE": 2.34}, "Al interstitial": {"r²SCAN": 2.17, "PBEsol": 2.14, "RPBE": 1.78}, "Cu interstitial": {"r²SCAN": 3.03, "PBEsol": 2.91, "RPBE": 2.48}}, "Al": {"set mainly, in r²SCAN at 300 °C, by the": "Al vacancy", "activation energy, eV": {"r²SCAN": 2.01, "PBEsol": 2.12, "RPBE": 1.8, "spread": "0.31 eV, or 16% of their mean size"}, "r²SCAN prefactor, cm²/s": 0.3, "r²SCAN activation volume, in atoms' volumes": 1.05, "log10 of D, in cm²/s": {"100 °C": {"r²SCAN": -27.7, "PBEsol": -28.8, "RPBE": -24.7, "spread": 4.1}, "300 °C": {"r²SCAN": -18.2, "PBEsol": -19.0, "RPBE": -16.2, "spread": 2.8}, "400 °C": {"r²SCAN": -15.6, "PBEsol": -16.2, "RPBE": -13.9, "spread": 2.3}}}, "Cu": {"set mainly, in r²SCAN at 300 °C, by the": "Cu vacancy", "activation energy, eV": {"r²SCAN": 1.78, "PBEsol": 1.8, "RPBE": 1.56, "spread": "0.24 eV, or 14% of their mean size"}, "r²SCAN prefactor, cm²/s": 0.009, "r²SCAN activation volume, in atoms' volumes": 0.64, "log10 of D, in cm²/s": {"100 °C": {"r²SCAN": -26.1, "PBEsol": -26.3, "RPBE": -23.1, "spread": 3.2}, "300 °C": {"r²SCAN": -17.7, "PBEsol": -17.8, "RPBE": -15.8, "spread": 2.0}, "400 °C": {"r²SCAN": -15.4, "PBEsol": -15.5, "RPBE": -13.7, "spread": 1.8}}}, "whole formula units": {"set mainly, in r²SCAN at 300 °C, by the": "Al vacancy", "activation energy, eV": {"r²SCAN": 1.98, "PBEsol": 2.11, "RPBE": 1.77, "spread": "0.34 eV, or 17% of their mean size"}, "r²SCAN prefactor, cm²/s": 0.2, "r²SCAN activation volume, in atoms' volumes": 1.0, "log10 of D, in cm²/s": {"100 °C": {"r²SCAN": -27.5, "PBEsol": -28.6, "RPBE": -24.5, "spread": 4.1}, "300 °C": {"r²SCAN": -18.1, "PBEsol": -18.9, "RPBE": -16.1, "spread": 2.8}, "400 °C": {"r²SCAN": -15.5, "PBEsol": -16.1, "RPBE": -13.8, "spread": 2.3}}}}, "along c": {"each carrier's activation energy at its limiting saddle, eV": {"Al vacancy": {"r²SCAN": 2.02, "PBEsol": 2.13, "RPBE": 1.87}, "Cu vacancy": {"r²SCAN": 1.26, "PBEsol": 1.2, "RPBE": 1.08}, "Al antisite with a vacancy": {"r²SCAN": 1.27, "PBEsol": 1.21, "RPBE": 1.09}, "Cu antisite with a vacancy": {"r²SCAN": 3.41, "PBEsol": 3.48, "RPBE": 2.95}, "divacancy": {"r²SCAN": 2.4, "PBEsol": 2.41, "RPBE": 2.12}, "Al interstitial": {"r²SCAN": 2.49, "PBEsol": 2.4, "RPBE": 2.01}, "Cu interstitial": {"r²SCAN": 2.4, "PBEsol": 2.31, "RPBE": 1.98}}, "Al": {"set mainly, in r²SCAN at 300 °C, by the": "Al antisite with a vacancy", "activation energy, eV": {"r²SCAN": 1.26, "PBEsol": 1.19, "RPBE": 1.07, "spread": "0.19 eV, or 17% of their mean size"}, "r²SCAN prefactor, cm²/s": 2e-05, "r²SCAN activation volume, in atoms' volumes": 0.35, "log10 of D, in cm²/s": {"100 °C": {"r²SCAN": -21.8, "PBEsol": -21.1, "RPBE": -19.5, "spread": 2.3}, "300 °C": {"r²SCAN": -15.9, "PBEsol": -15.4, "RPBE": -14.4, "spread": 1.5}, "400 °C": {"r²SCAN": -14.2, "PBEsol": -13.9, "RPBE": -13.0, "spread": 1.2}}}, "Cu": {"set mainly, in r²SCAN at 300 °C, by the": "Cu vacancy", "activation energy, eV": {"r²SCAN": 1.26, "PBEsol": 1.2, "RPBE": 1.08, "spread": "0.18 eV, or 15% of their mean size"}, "r²SCAN prefactor, cm²/s": 0.004, "r²SCAN activation volume, in atoms' volumes": 0.34, "log10 of D, in cm²/s": {"100 °C": {"r²SCAN": -19.4, "PBEsol": -18.7, "RPBE": -17.0, "spread": 2.4}, "300 °C": {"r²SCAN": -13.5, "PBEsol": -13.0, "RPBE": -11.9, "spread": 1.6}, "400 °C": {"r²SCAN": -11.9, "PBEsol": -11.4, "RPBE": -10.5, "spread": 1.4}}}, "whole formula units": {"set mainly, in r²SCAN at 300 °C, by the": "Al antisite with a vacancy", "activation energy, eV": {"r²SCAN": 1.26, "PBEsol": 1.19, "RPBE": 1.07, "spread": "0.19 eV, or 17% of their mean size"}, "r²SCAN prefactor, cm²/s": 2e-05, "r²SCAN activation volume, in atoms' volumes": 0.35, "log10 of D, in cm²/s": {"100 °C": {"r²SCAN": -21.7, "PBEsol": -20.9, "RPBE": -19.3, "spread": 2.4}, "300 °C": {"r²SCAN": -15.7, "PBEsol": -15.3, "RPBE": -14.2, "spread": 1.5}, "400 °C": {"r²SCAN": -14.1, "PBEsol": -13.7, "RPBE": -12.8, "spread": 1.3}}}}}, "0.2 at.% more Cu": {"in the basal plane": {"each carrier's activation energy at its limiting saddle, eV": {"Al vacancy": {"r²SCAN": 1.56, "PBEsol": 1.67, "RPBE": 1.49}, "Cu vacancy": {"r²SCAN": 2.69, "PBEsol": 2.71, "RPBE": 2.33}, "Al antisite with a vacancy": {"r²SCAN": 4.14, "PBEsol": 4.12, "RPBE": 3.56}, "Cu antisite with a vacancy": {"r²SCAN": 1.59, "PBEsol": 1.73, "RPBE": 1.5}, "divacancy": {"r²SCAN": 3.0, "PBEsol": 3.11, "RPBE": 2.72}, "Al interstitial": {"r²SCAN": 2.63, "PBEsol": 2.6, "RPBE": 2.16}, "Cu interstitial": {"r²SCAN": 2.11, "PBEsol": 2.0, "RPBE": 1.71}}, "Al": {"set mainly, in r²SCAN at 300 °C, by the": "Al vacancy", "activation energy, eV": {"r²SCAN": 1.55, "PBEsol": 1.66, "RPBE": 1.49, "spread": "0.18 eV, or 11% of their mean size"}, "r²SCAN prefactor, cm²/s": 0.002, "r²SCAN activation volume, in atoms' volumes": 0.98, "log10 of D, in cm²/s": {"100 °C": {"r²SCAN": -23.6, "PBEsol": -25.0, "RPBE": -22.5, "spread": 2.5}, "300 °C": {"r²SCAN": -16.3, "PBEsol": -17.2, "RPBE": -15.5, "spread": 1.7}, "400 °C": {"r²SCAN": -14.2, "PBEsol": -15.0, "RPBE": -13.6, "spread": 1.4}}}, "Cu": {"set mainly, in r²SCAN at 300 °C, by the": "Cu antisite with a vacancy", "activation energy, eV": {"r²SCAN": 1.63, "PBEsol": 1.99, "RPBE": 1.72, "spread": "0.36 eV, or 20% of their mean size"}, "r²SCAN prefactor, cm²/s": 1e-05, "r²SCAN activation volume, in atoms' volumes": 1.03, "log10 of D, in cm²/s": {"100 °C": {"r²SCAN": -26.6, "PBEsol": -28.2, "RPBE": -24.6, "spread": 3.6}, "300 °C": {"r²SCAN": -19.2, "PBEsol": -19.0, "RPBE": -16.5, "spread": 2.7}, "400 °C": {"r²SCAN": -16.9, "PBEsol": -16.4, "RPBE": -14.2, "spread": 2.7}}}, "whole formula units": {"set mainly, in r²SCAN at 300 °C, by the": "Cu antisite with a vacancy", "activation energy, eV": {"r²SCAN": 1.63, "PBEsol": 1.98, "RPBE": 1.68, "spread": "0.35 eV, or 20% of their mean size"}, "r²SCAN prefactor, cm²/s": 4e-05, "r²SCAN activation volume, in atoms' volumes": 1.03, "log10 of D, in cm²/s": {"100 °C": {"r²SCAN": -26.1, "PBEsol": -27.7, "RPBE": -24.1, "spread": 3.6}, "300 °C": {"r²SCAN": -18.7, "PBEsol": -18.5, "RPBE": -16.1, "spread": 2.6}, "400 °C": {"r²SCAN": -16.5, "PBEsol": -15.9, "RPBE": -13.9, "spread": 2.6}}}}, "along c": {"each carrier's activation energy at its limiting saddle, eV": {"Al vacancy": {"r²SCAN": 1.56, "PBEsol": 1.67, "RPBE": 1.49}, "Cu vacancy": {"r²SCAN": 2.17, "PBEsol": 2.11, "RPBE": 1.85}, "Al antisite with a vacancy": {"r²SCAN": 3.54, "PBEsol": 3.49, "RPBE": 3.01}, "Cu antisite with a vacancy": {"r²SCAN": 1.59, "PBEsol": 1.65, "RPBE": 1.41}, "divacancy": {"r²SCAN": 2.85, "PBEsol": 2.86, "RPBE": 2.51}, "Al interstitial": {"r²SCAN": 2.95, "PBEsol": 2.85, "RPBE": 2.4}, "Cu interstitial": {"r²SCAN": 1.49, "PBEsol": 1.4, "RPBE": 1.21}}, "Al": {"set mainly, in r²SCAN at 300 °C, by the": "Al vacancy", "activation energy, eV": {"r²SCAN": 1.56, "PBEsol": 1.67, "RPBE": 1.48, "spread": "0.19 eV, or 12% of their mean size"}, "r²SCAN prefactor, cm²/s": 0.003, "r²SCAN activation volume, in atoms' volumes": 1.07, "log10 of D, in cm²/s": {"100 °C": {"r²SCAN": -23.7, "PBEsol": -25.2, "RPBE": -22.7, "spread": 2.5}, "300 °C": {"r²SCAN": -16.3, "PBEsol": -17.3, "RPBE": -15.7, "spread": 1.6}, "400 °C": {"r²SCAN": -14.3, "PBEsol": -15.1, "RPBE": -13.7, "spread": 1.4}}}, "Cu": {"set mainly, in r²SCAN at 300 °C, by the": "Cu interstitial", "activation energy, eV": {"r²SCAN": 1.49, "PBEsol": 1.4, "RPBE": 1.21, "spread": "0.28 eV, or 20% of their mean size"}, "r²SCAN prefactor, cm²/s": 0.02, "r²SCAN activation volume, in atoms' volumes": 0.51, "log10 of D, in cm²/s": {"100 °C": {"r²SCAN": -21.8, "PBEsol": -20.6, "RPBE": -18.0, "spread": 3.8}, "300 °C": {"r²SCAN": -14.8, "PBEsol": -14.0, "RPBE": -12.3, "spread": 2.5}, "400 °C": {"r²SCAN": -12.8, "PBEsol": -12.2, "RPBE": -10.7, "spread": 2.1}}}, "whole formula units": {"set mainly, in r²SCAN at 300 °C, by the": "Al vacancy", "activation energy, eV": {"r²SCAN": 1.56, "PBEsol": 1.67, "RPBE": 1.48, "spread": "0.19 eV, or 12% of their mean size"}, "r²SCAN prefactor, cm²/s": 0.004, "r²SCAN activation volume, in atoms' volumes": 1.07, "log10 of D, in cm²/s": {"100 °C": {"r²SCAN": -23.5, "PBEsol": -25.0, "RPBE": -22.5, "spread": 2.5}, "300 °C": {"r²SCAN": -16.2, "PBEsol": -17.1, "RPBE": -15.5, "spread": 1.6}, "400 °C": {"r²SCAN": -14.1, "PBEsol": -14.9, "RPBE": -13.6, "spread": 1.3}}}}}}, "for reference, copper, calculated alike": {"set mainly, in r²SCAN at 300 °C, by the": "Cu vacancy", "activation energy, eV": {"r²SCAN": 1.96, "PBEsol": 2.07, "RPBE": 1.68, "spread": "0.39 eV, or 20% of their mean size"}, "r²SCAN prefactor, cm²/s": 0.05, "r²SCAN activation volume, in atoms' volumes": 0.83, "log10 of D, in cm²/s": {"100 °C": {"r²SCAN": -27.8, "PBEsol": -29.3, "RPBE": -24.1, "spread": 5.2}, "300 °C": {"r²SCAN": -18.6, "PBEsol": -19.5, "RPBE": -16.1, "spread": 3.4}, "400 °C": {"r²SCAN": -16.0, "PBEsol": -16.8, "RPBE": -13.9, "spread": 2.9}}}, "doubts": ["Some of these results are doubtful; see the notes after them."], "notes_on_the_results": {"doubts": ["For the Cu antisite with a vacancy: The potential's search left paths untried or unsettled that might be lower."]}}